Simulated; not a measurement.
{"reaction": "Mo(N(CH3)2)4 + Si2H6 → MoH(N(CH3)2)3 + CH3N(CH3)SiH2SiH3", "what": "Exchange of ligands in the gas: N(CH3)2 on Mo changes places with H on the Si of Si2H6.", "about": "One reaction of two uncharged molecules in the gas. The first is a precursor for atomic layer or chemical vapour deposition, a fragment of one or the product of its earlier exchanges, and the other a co-reactant, etchant, by-product or radical that it may meet. Such reactions run where doses overlap, and are only analogues of those on a surface. The reaction was listed by rule, so the same pair may react faster in another way, and its molecules may never have been made. Each is taken as a monomer, though some, such as BH3 and many of Al's, dimerise. Formulas show which atoms are joined, and no multiple bonds.", "method": {"program": "PySCF 2.15.1, in Gaussian basis sets with density fitting. Elements beyond Kr have scalar-relativistic core potentials, and lighter ones no relativity.", "search": "The learned potential OrbMol-v2 searched each molecule's shapes, conformers and spins. It sought the path from random guesses with the bonds half made, and by drawing the free molecules together, and followed each saddle down on both sides. Isomers of one complex are taken to interconvert freely.", "structures": "The lowest few forms of each molecule and the lowest path's saddles were relaxed in ωB97X-D3(BJ), in def2-TZVP with def2-SVP on C and H. So were that path's intermediates, and the reactants' complex and the deepest one where the potential binds them by over 34 kJ/mol, in one whole spin. That functional also gave the harmonic vibrations (by finite differences), the dipoles, the Mayer bond orders and the Hirshfeld charges, whose free atoms are spherical, spin-restricted Hartree–Fock ones. A structure that is marked as repeated is ωB97X-V's instead, as are its vibrations.", "energies": "Single points on those structures in def2-TZVPD, with no counterpoise correction. ωB97M-V is the main method, and each molecule has the spin that is lowest in it. Open shells are unrestricted, and so is a singlet saddle, pair's complex or molecule with a partly filled d shell, where ωB97X-D3(BJ) finds that lower. Those states were tested for stability only in that functional, from which the others start. The d⁰ molecules of Cr, Ru and Os were tested too, unless a doubt says otherwise, but are taken as open shells only where all four functionals prefer that by 8 kJ/mol or more, since exact exchange favours it. Other singlet molecules are restricted and untested. r²SCAN has no exact exchange, and usually puts barriers too low. Spin–orbit coupling is left out, but for the levels of free O, OH and halogen atoms, which are from separate first-order PBE0 runs in our DFT code.", "thermal_terms": "Ideal gases at 1 bar, of rigid rotors with unscaled harmonic vibrations, each in one conformer. The entropy of modes under about 100 cm⁻¹ is damped by Grimme's formula. All the methods share these terms.", "rates": "Transition-state theory from the free reactants over each saddle, with Eckart's tunnelling. That is in series with their meeting, as hard spheres 5 Å across, and with the products' parting, by detailed balance with such a meeting (or for a single product, with its falling apart at kT/h). They're forward rates, in the limit of high pressure, with any complex in a steady state. An error of 10 kJ/mol changes one eightfold at 300 °C. The shared entropies' error can be tenfold too, and isn't in the spread."}, "known_errors": ["Against measurements on small molecules, ωB97M-V missed three of our five marks. Its reaction enthalpies are off by 7 kJ/mol on average (8%) in 27 cases with no transition metal, which passed, and by 20 (24%) in 14 with one, which missed. Its 16 rates of abstraction are off threefold on average, which passed. Its 12 other rates are off twentyfold, and their changes between like cases by 106%, which missed. The worst are its only two of transition metals: Ti(NMe2)4 with NH3 is ten million times too slow, for no known reason, and Fe(CO)4 with H2, which changes spin, 20,000 times too fast. Its 20 activation energies are off by 7 kJ/mol (42%), which missed. In that order CCSD(T), which lacks that Ti case, is off by 6%, 16%, elevenfold, eightfold and 21%. Four more cases have no calculated rate. Nearly all the rates are of silanes and germanes, and none is of Mo, W, Ru, Rh or Ir, nor of an exchange between centres, a silylation, an addition to an oxo or a transfer of O.", "In 47 random cases with a rate, most of them small, a separate search from other random starts gave one over ten times higher in 1 (2%), by 300,000 times, and over ten times lower in 2.", "DFT refines only the potential's lowest saddle for a stage, unless that fails. "], "molecules": {"Mo(N(CH3)2)4": {"spin": "singlet", "reacting_bonds": ["Mo–N 1.93 Å, order 0.96"], "charges_e": ["Mo +0.64"], "dipole_D": 0.0, "symmetry_number": 4}, "Si2H6": {"spin": "singlet", "reacting_bonds": ["Si–H 1.49 Å, order 0.95"], "charges_e": ["Si +0.20"], "dipole_D": 0.0, "symmetry_number": 6}, "MoH(N(CH3)2)3": {"spin": "triplet", "other_spins_over_it_kJ_mol": {"singlet": {"ωB97M-V": 5.2, "PW6B95-D3(BJ)": 2.6, "PBE0-D3(BJ)": 12.9, "r²SCAN-D4": 16.4}}, "reacting_bonds": ["Mo–H 1.69 Å, order 0.92"], "charges_e": ["Mo +0.62"], "dipole_D": 2.11, "symmetry_number": 3}, "CH3N(CH3)SiH2SiH3": {"spin": "singlet", "reacting_bonds": ["Si–N 1.72 Å, order 1.12"], "charges_e": ["Si +0.26"], "dipole_D": 1.26, "symmetry_number": 1}}, "reaction_enthalpy_at_298_K_kJ_mol": {"ωB97M-V": 37.2, "PW6B95-D3(BJ)": 45.3, "PBE0-D3(BJ)": 36.4, "r²SCAN-D4": 35.0, "range": "10.3 kJ/mol, 27% of their mean size", "signs": "agree"}, "of_which_zero_point_kJ_mol": -3.5, "reaction_entropy_at_298_K_J_mol_K": 65.7, "ωB97M-V_reaction_free_energy_at_1_bar_kJ_mol": {"100 °C": 12.9, "200 °C": 6.7, "300 °C": 0.5, "400 °C": -5.6}, "paths": [{"whole_spin": "singlet", "tries": 248, "path": "The lowest found. A lower one may exist.", "stages": [{"saddle_between": "the reactants' complex and the products' complex, by descents on the potential, whose saddle is like this one", "imaginary_mode_cm-1": "82i", "enthalpy_over_the_free_reactants_at_298_K_kJ_mol": {"ωB97M-V": 15.6, "PW6B95-D3(BJ)": 14.9, "PBE0-D3(BJ)": 18.2, "r²SCAN-D4": 15.6, "range": "3.3 kJ/mol, 21% of their mean size", "signs": "agree"}, "of_which_zero_point_kJ_mol": 14.1, "entropy_at_298_K_J_mol_K": -193.6, "parting": ["Mo–N 2.12 Å, order 0.53", "Si–H 1.62 Å, order 0.52"], "forming": ["Mo–H 1.88 Å, order 0.35", "Si–N 1.91 Å, order 0.64"], "other_bonds_between_the_two": ["Mo–Si 2.90 Å, order 0.20"], "charge_on_the_first_reactants_atoms_e": 0.24, "structure_Å": "Mo 0.00 0.00 0.00; C -0.91 -1.04 -2.73; H 0.17 -1.07 -2.94; H -1.41 -0.54 -3.58; H -1.28 -2.08 -2.70; N -1.18 -0.34 -1.49; C -2.62 -0.23 -1.26; H -3.11 0.36 -2.07; H -3.10 -1.23 -1.25; H -2.83 0.26 -0.31; C 1.65 1.90 -1.63; H 2.64 2.26 -1.96; H 1.01 2.77 -1.42; H 1.20 1.33 -2.46; N 1.79 1.04 -0.45; C 2.42 1.77 0.65; H 2.41 1.16 1.56; H 1.90 2.72 0.84; H 3.48 1.99 0.40; C 0.61 -2.76 1.20; H -0.02 -3.58 0.78; H 1.52 -2.69 0.60; H 0.89 -3.06 2.22; N -0.11 -1.50 1.22; C -1.31 -1.60 2.04; H -1.04 -1.80 3.10; H -1.89 -0.67 2.01; H -1.97 -2.43 1.71; C -1.37 2.66 0.28; H -0.75 3.58 0.37; H -2.36 2.89 0.73; H -1.53 2.45 -0.79; N -0.75 1.52 0.94; C -0.52 1.77 2.35; H 0.09 2.68 2.52; H 0.00 0.91 2.81; H -1.48 1.91 2.89; Si 3.09 -2.50 -2.20; H 2.32 -3.70 -1.74; H 4.52 -2.89 -2.33; H 2.60 -2.22 -3.59; Si 2.70 -0.59 -0.85; H 3.82 0.24 -1.48; H 3.15 -0.96 0.51; H 1.17 -1.07 -1.00"}]}, {"whole_spin": "triplet", "tries": 444, "path": "The lowest found. A lower one may exist.", "stages": [{"saddle_between": "the reactants' complex and an intermediate with both the old and the new bonds, by descents in DFT", "imaginary_mode_cm-1": "65i", "enthalpy_over_the_free_reactants_at_298_K_kJ_mol": {"ωB97M-V": 43.0, "PW6B95-D3(BJ)": 32.0, "PBE0-D3(BJ)": 36.3, "r²SCAN-D4": 37.0, "range": "11.0 kJ/mol, 30% of their mean size", "signs": "agree"}, "of_which_zero_point_kJ_mol": 13.7, "entropy_at_298_K_J_mol_K": -178.6, "parting": ["Mo–N 2.04 Å, order 0.62", "Si–H 1.52 Å, order 0.70"], "forming": ["Mo–H 2.04 Å, order 0.20", "Si–N 2.47 Å, order 0.20"], "other_bonds_between_the_two": ["Mo–Si 2.89 Å, order 0.21"], "charge_on_the_first_reactants_atoms_e": 0.12, "spin_on_them": 1.95, "structure_Å": "Mo 0.00 0.00 0.00; C 0.92 0.05 -2.85; H 0.10 -0.68 -2.90; H 1.87 -0.51 -2.88; H 0.87 0.67 -3.77; N 0.81 0.88 -1.66; C 1.78 1.95 -1.66; H 1.46 2.78 -2.32; H 1.92 2.36 -0.65; H 2.77 1.62 -2.02; C 0.55 -2.96 0.32; H 1.52 -2.56 0.62; H 0.10 -3.48 1.18; H 0.72 -3.71 -0.47; N -0.32 -1.90 -0.18; C -1.54 -2.47 -0.74; H -2.23 -1.69 -1.07; H -2.06 -3.10 0.01; H -1.31 -3.11 -1.61; C -0.65 1.58 2.55; H -0.83 0.99 3.47; H 0.43 1.78 2.47; H -1.17 2.55 2.67; N -1.12 0.89 1.36; C -2.56 0.67 1.41; H -3.11 1.63 1.49; H -2.84 0.05 2.28; H -2.91 0.15 0.51; C 2.98 -0.23 0.57; H 3.38 -1.27 0.63; H 3.00 0.07 -0.48; H 3.70 0.41 1.13; N 1.65 -0.13 1.12; C 1.60 -0.64 2.48; H 2.14 0.03 3.18; H 2.08 -1.63 2.56; H 0.57 -0.74 2.83; Si -1.53 1.65 -1.81; H -1.57 0.22 -1.29; H -3.03 1.79 -1.92; H -1.09 1.74 -3.22; Si -1.04 3.41 -0.38; H -2.16 3.58 0.58; H -0.98 4.66 -1.20; H 0.23 3.32 0.37"}, {"repeated": "So it was repeated in ωB97X-V, which gave any structure and vibrations here. ", "saddle_between": "an intermediate with both the old and the new bonds and the products' complex, by descents on the potential, whose saddle is like this one", "imaginary_mode_cm-1": "146i", "enthalpy_over_the_free_reactants_at_298_K_kJ_mol": {"ωB97M-V": 40.9, "PW6B95-D3(BJ)": 35.3, "PBE0-D3(BJ)": 31.2, "r²SCAN-D4": 31.8, "range": "9.7 kJ/mol, 28% of their mean size", "signs": "agree"}, "of_which_zero_point_kJ_mol": 7.9, "entropy_at_298_K_J_mol_K": -176.7, "parting": ["Mo–N 2.16 Å, order 0.44", "Si–H 1.63 Å, order 0.59"], "forming": ["Mo–H 1.96 Å, order 0.32", "Si–N 1.98 Å, order 0.61"], "other_bonds_between_the_two": ["Mo–Si 2.95 Å, order 0.19"], "charge_on_the_first_reactants_atoms_e": 0.23, "spin_on_them": 1.94, "structure_Å": "Mo 0.00 0.00 0.00; C 1.42 0.48 2.59; H 2.08 -0.33 2.97; H 0.39 0.28 2.94; H 1.76 1.43 3.05; N 1.47 0.57 1.13; C 2.82 0.89 0.70; H 3.54 0.11 1.03; H 2.89 0.97 -0.39; H 3.16 1.85 1.14; C 1.20 -2.64 -0.69; H 2.06 -1.96 -0.70; H 1.41 -3.44 0.04; H 1.11 -3.10 -1.69; N -0.02 -1.92 -0.33; C -1.18 -2.81 -0.32; H -1.08 -3.59 0.46; H -1.28 -3.32 -1.30; H -2.10 -2.24 -0.13; C 0.05 2.90 -1.02; H 1.12 2.77 -0.81; H -0.06 3.59 -1.88; H -0.42 3.37 -0.14; N -0.57 1.60 -1.34; C -1.97 1.80 -1.74; H -2.01 2.28 -2.74; H -2.50 2.46 -1.03; H -2.50 0.84 -1.78; C -1.87 -0.94 2.25; H -1.30 -1.86 2.08; H -2.95 -1.19 2.23; H -1.65 -0.60 3.29; N -1.54 0.08 1.27; C -2.16 1.34 1.64; H -3.27 1.28 1.62; H -1.88 1.65 2.67; H -1.85 2.16 0.97; Si 0.50 0.79 -2.80; H 1.25 0.17 -1.50; H 0.18 2.04 -3.60; H 1.81 0.49 -3.51; Si -0.82 -0.98 -3.60; H -2.08 -1.22 -2.84; H -0.05 -2.26 -3.59; H -1.21 -0.71 -5.01"}]}], "rates": {"whole_spin": "singlet", "°C": [100, 200, 300, 400], "log10_rate_constant_cm3_per_molecule_and_s": {"ωB97M-V": [-18.7, -18.0, -17.5, -17.1], "PW6B95-D3(BJ)": [-18.6, -17.9, -17.4, -17.1], "PBE0-D3(BJ)": [-19.0, -18.3, -17.7, -17.3], "r²SCAN-D4": [-18.7, -18.0, -17.5, -17.1], "range": [0.4, 0.4, 0.3, 0.2]}, "ωB97M-V_log10_chance_per_collision": [-9.2, -8.5, -8.1, -7.7], "ωB97M-V_limited_at_300_°C_by": "a saddle", "ωB97M-V_tunnelling_factor_at_the_highest_saddle": [1.0, 1.0, 1.0, 1.0]}, "doubts": ["Some of these results are doubtful; see the notes after them."], "notes_on_the_results": {"doubts": ["The rate is the singlet path's, which the products in their lowest spins can reach only by a change of spin. That crossing wasn't calculated, and can make it far slower, unless they can first form in that spin at little cost."]}, "run_times": ["search over shapes, conformers and spins, with the learned potential OrbMol-v2, 2 runs (29 to 37 atoms): 200 to 236 s each on 16 vCPUs (AMD EPYC).", "ωB97X-D3(BJ) relaxations and vibrations, and single points in four functionals, in PySCF, 2 runs (29 to 37 atoms): 5,062 to 9,004 s each on 16 vCPUs (AMD EPYC).", "search over shapes, conformers and spins, with the learned potential OrbMol-v2, 2 runs (8 to 16 atoms): 16 to 35 s each on 4 vCPUs (AMD EPYC, Intel Xeon).", "ωB97X-D3(BJ) relaxations and vibrations, and single points in four functionals, in PySCF (8 atoms): 60 s on 4 vCPUs (AMD EPYC).", "ωB97X-D3(BJ) relaxations and vibrations, and single points in four functionals, in PySCF (16 atoms): 372 s on 8 vCPUs (AMD EPYC).", "search for a reaction's path, with the learned potential OrbMol-v2, 2 runs (45 atoms): 3,932 to 5,978 s each on 16 vCPUs (AMD EPYC).", "ωB97X-D3(BJ) saddle search and vibrations, and single points in four functionals, in PySCF, 3 runs (45 atoms): 10,392 to 31,410 s each on 32 vCPUs (AMD EPYC).", "ωB97X-D3(BJ) relaxation of a complex, in PySCF (45 atoms): 2,223 s on 32 vCPUs (AMD EPYC).", "search for a reaction's path, with the learned potential OrbMol-v2, 2 runs (45 atoms): 2,668 to 4,599 s each on 32 vCPUs (Intel Xeon).", "ωB97X-V saddle search and vibrations, and single points in four functionals, in PySCF (45 atoms): 26,152 s on 32 vCPUs (AMD EPYC)."]}